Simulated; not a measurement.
{"formula": "AcBiV2O8", "space_group": "I-4m2", "property": "Bader charges", "method": {"name": "r²SCAN, with Bader's analysis of the density", "program": "our DFT code", "known_error": "In our tests on over 100 crystals, our DFT code's and VASP's mean charges of an element differed by 0.01 e in the median, and by about 0.3 e at most, in perchlorates, where our DFT code's match a calculation with all the electrons."}, "notes": ["A Bader charge is not an oxidation state: in a salt it's usually smaller, and in an alloy it also counts how the atoms share the space.", "Our own script averages the atoms' charges, and gives any maximum of the density on a bond between two like atoms of a non-metal or metalloid to those atoms.", "The values leave out spin–orbit coupling.", "The remaining notes are on the crystal's structure and ground state.", "With spin–orbit coupling a gap in r²SCAN is usually too narrow, so it needn't be nearer the real one than the gap without."], "structure": {"cell": {"a": 7.485, "c": 6.577}, "sites": [["Bi", "2a", 0, 0, 0], ["Ac", "2c", 0, 0.5, 0.25], ["V", "2b", 0, 0, 0.5], ["V", "2d", 0, 0.5, 0.75], ["O", "8i", 0.1729, 0, 0.6705], ["O", "8i", 0.3193, 0, 0.0895]], "relaxed_in": "r²SCAN", "starting_structure": "a guess, made by putting other elements into another crystal's structure, and relaxing or resizing it with learned potentials"}, "values": {"mean_charges_e": {"Bi": 2.14, "Ac": 2.38, "V": 2.26, "O": -1.13}, "mean_basin_volumes_Å3": {"Bi": 17.2, "Ac": 20.4, "V": 7.6, "O": 16.4}}, "ground_state": {"method": "r²SCAN", "program": "our DFT code", "energy_above_hull_meV_per_atom": 20, "magnetic_order": "none"}, "notes_on_the_results": {"notes": ["The remaining notes are on the crystal's structure and ground state.", "Without spin–orbit coupling, a wide gap in r²SCAN of an oxide of Bi is typically within about 10% of the measured edge of absorption."]}, "run_times": {"this_property": ["Our DFT code, r²SCAN single point with Bader charges (12 atoms, 6×6×6 k-mesh): 12 s on 4 vCPUs (AMD EPYC)."]}}